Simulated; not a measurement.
{"formula": "BaAuSeF", "space_group": "Cmme", "property": "orbital make-up of the electronic states", "method": {"name": "r²SCAN, with Löwdin's projections of the states", "program": "our DFT code", "known_error": "In our tests on 61 crystals, our DFT code and VASP agreed within 0.05 eV on a centre and 1 point on a share nine times in ten, but another choice of orbitals often changes a share by 10 to 60% of itself, and typically moves a centre by 0.1 eV, or by 0.3 for an early metal's d and 0.7 for a metal's p."}, "notes": ["Our DFT code projects the states on free atoms' orbitals, made orthogonal by Löwdin's method, and our own script averages over energy, so counts and shares are approximate.", "A shell's centre is the mean energy of the middle 80% of its filled states, over all its element's atoms, and its marks are the means around their 10% and 90% points. Its count includes its share of the bonds, so a formally empty shell has one too.", "What a shell has below the lowest energy that is counted, as in the 2s bands of N, O and F, is left out, so its count can be short.", "Energies are from the valence-band top, and states are counted down to −12 eV, or −17 for Ba 5p. A shell may have gaps between its marks, so its centre is a mean and needn't be a level. Weight in a distant band can pull a mark far out, and the centre too.", "The shares of the highest filled and the lowest empty state are means over any states that are degenerate with them. Those within 0.3 eV can differ, since a flatter band nearby can outweigh that state.", "The empty d shell of Ba is projected on for the shares, and not for the counts.", "The d shell of Ba is wide enough to take in part of the neighbours' states, so its weight in the filled states can be too high.", "These states are calculated without spin–orbit coupling, which would split Au 5d, Ba 5p and Se 4p.", "The remaining notes are on the crystal's structure and ground state.", "In our tests on compounds of Rh, Ir, Pd, Pt or Au with oxygen or a halogen, the gap in r²SCAN was typically 30 to 50% narrower than HSE06's, which may itself be too wide.", "With spin–orbit coupling a gap in r²SCAN is usually too narrow, so it needn't be nearer the real one than the gap without."], "caution": "Some of these results are doubtful; see the notes after them.", "structure": {"cell": {"a": 6.34, "b": 6.42, "c": 9.298}, "sites": [["Ba", "4g", 0, 0.25, 0.3456], ["Au", "4c", 0, 0, 0], ["Se", "4g", 0, 0.25, 0.7991], ["F", "4b", 0.25, 0, 0.5]], "relaxed_in": "r²SCAN", "starting_structure": "a guess, made by putting other elements into another crystal's structure, and relaxing or resizing it with learned potentials"}, "values": {"filled_shells": {"Ba 5p": {"electrons_per_atom": 6.0, "centre_eV": -12.77, "lower_mark_eV": -13.3, "upper_mark_eV": -11.9}, "Au 5d": {"electrons_per_atom": 9.6, "centre_eV": -3.45, "lower_mark_eV": -4.9, "upper_mark_eV": -1.7}, "Se 4p": {"electrons_per_atom": 4.9, "centre_eV": -2.62, "lower_mark_eV": -5.4, "upper_mark_eV": -0.8}, "F 2p": {"electrons_per_atom": 5.7, "centre_eV": -5.17, "lower_mark_eV": -5.5, "upper_mark_eV": -4.8}}, "shares_within_0.3_eV_of_the_valence_band_top_percent": {"Au 5d": 43, "Se 4p": 38, "Ba 5d": 3, "the rest": 15}, "shares_within_0.3_eV_of_the_conduction_band_bottom_percent": {"Ba 5d": 40, "Se 4p": 8, "Au 5d": 3, "F 2p": 2, "the rest": 48}, "shares_of_the_highest_filled_state_percent": {"Au 5d": 45, "Se 4p": 38, "Ba 5d": 3, "F 2p": 1, "the rest": 13}, "shares_of_the_lowest_empty_state_percent": {"Ba 5d": 28, "the rest": 70}}, "ground_state": {"method": "r²SCAN", "program": "our DFT code", "energy_above_hull_meV_per_atom": 0, "magnetic_order": "none"}, "notes_on_the_results": {"notes": ["The highest energy at which Ba 5p holds most of the states is −12.18 eV, and the next band begins 6.10 eV above that.", "The rest of the states lies in shells that aren't named, such as most elements' outer s, or in no orbital, as between the atoms. At the conduction-band bottom it is so large that the named shells are a poor description. Most metals' empty p shells aren't projected on, so their neighbours' counts and shares take in part of that weight."]}, "run_times": {"this_property": ["Our DFT code, r²SCAN single point with density of states, 2 runs (8 atoms, 108 k-points, 864-point k-mesh for the density of states): 11 to 36 s each on 16 vCPUs.", "Of these, the runs added for the analysis of the shells (methods run: r²SCAN) used 2.9 vCPU-minutes.", "Of these, the runs added for the analysis of the band edges (methods run: r²SCAN) used 9.6 vCPU-minutes.", "A calculation may also rest on runs that weren't added for it."]}}